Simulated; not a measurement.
{"material": "Cmcm HfSi₂(021) on P-1 In₄Sn₃O₁₂(001)", "family": "metals on semiconductors and insulators", "design": {"substrate": "In4Sn3O12", "film": "HfSi2", "fit": 1}, "method": "One abrupt interface between two stoichiometric slabs in vacuum, at 0 K, with the film strained to the substrate. Indices are on the axes of each space group's standard setting. Each crystal was relaxed beforehand in r²SCAN+rVV10 in VASP. The learned potential PET-MAD ranked its faces and endings, and with D3 chose the arrangement, and but for magnetic metals and some other magnets set the film's thinning and inner displacements and each slab's far face, which DFT holds as they are. r²SCAN+rVV10 in our DFT code (PAW, 480 eV, dipole correction) relaxed up to 6 Å on each side of the interface, and the same atoms of each slab alone, for up to three pairs of endings. The values are those of the pair with the highest work of separation less the cost of its two cuts, which is the potential's less what the bare slabs gain in DFT. Band edges are those of the unstrained bulk crystals in HSE06, plus any spin–orbit shift from r²SCAN in VASP, lined up by the atoms' potentials in each slab's middle, and followed to the interface along any field there.", "check_against_measurements": {"summary": "The barriers were compared with published measurements on 249 pairs, whatever face was measured and with a pair's two barriers related by its measured gap, and were 0.45 eV off for electrons and 0.53 for holes (root mean square), with the largest misses on wide gaps. Their differences between two substrates under one metal beat predicting none, though for electrons only narrowly without the gaps of over 5 eV, but those between two metals on one substrate didn't: they were 0.44 eV off against 0.38, though 70% of those measured at 0.2 eV or more had the right sign. The works were compared with those of 62 pairs, mostly from liquid drops on ceramics or glass and then raised by 28% (the median by which the solid metals' calculated surface energies exceed their liquids' measured surface tensions), and were 0.76 J/m² too high on average, most of all on nitrides, SiC and diamond, and their differences were worse than predicting none (1.04 against 0.54 J/m²). The dipole is unchecked. Where two metals' barriers were calculated to differ by 0.65 eV or more, the measured difference was typically a third of that, so a ranking of metals is the calculation's, and may not hold in real contacts. The 25 electron barriers that were calculated at 0.6 eV or less, with 1.5 eV or more for holes, were 0.5 eV too low on average. About a fifth of the library was added after this comparison: most of its magnets, ordered alloys and semimetals, every crystal of over 24 atoms, and those with Pr, Nd or a noble gas. Eleven electron barriers with those metals, seven of them Cr's, were then 0.77 eV off, or 0.43 without Cr on BN, which was 2.2 eV too low. Three more were stopped unfinished.", "properties": {"electron barrier": {"bar": "missed, with an error in a change of substrate of 0.63 eV, against a bar of 0.40 and 1.31 for predicting no change", "least_change_taken_as_resolved": "0.65 eV"}, "hole barrier": {"bar": "missed, with an error in a change of substrate of 0.80 eV, against a bar of 0.40 and 1.71 for predicting no change", "least_change_taken_as_resolved": "0.8 eV"}}, "failed": {"a barrier's change between two metals on one substrate": "an error of 0.44 eV, against a bar of 0.40 and 0.38 for predicting no change", "work of separation": "an error in a change of 1.04 J/m², against a bar of 0.45 and 0.54 for predicting no change"}}, "known_limit": "Against measurements of liquid metals on crystals with a gap, this method's works of separation did worse than predicting no change. They are those of ideal, clean faces, and can be many times the measured ones, above all on diamond, SiC and nitrides.", "warnings": ["Only those faces of In₄Sn₃O₁₂ that have small cells were tried, so it may have one of lower energy.", "In₄Sn₃O₁₂ is an ordered cell, which stands for a crystal whose mixed atoms are usually disordered.", "Nothing tests how far the two crystals would react in time, or whether this interface could be grown. Other faces, endings or oxygen contents can give very different values."], "caution": "Some of these results are doubtful; see the notes after them.", "substrate": {"formula": "In4Sn3O12", "space_group": "P-1", "lattice_lengths_A": [6.178, 6.266, 12.492], "face": "(001)", "cells_in_the_ending": 1, "outer_planes_before_relaxing": "InO₂, SnO at 0.7 Å, O at 1.5 Å, InO at 1.9 Å", "on_the_relaxed_bare_face": "each element's outermost atom lies at a depth of 0.0 Å for O, 0.4 Å for In and 1.2 Å for Sn", "hse06_gap_eV": 2.78, "r2scan_rvv10_gap_without_spin_orbit_coupling_eV": 1.78, "spin_orbit_coupling_included": true, "bare_ionisation_energy_eV": 8.27, "bare_electron_affinity_eV": 5.49}, "film": {"formula": "HfSi2", "space_group": "Cmcm", "lattice_lengths_A": [3.649, 14.542, 3.638], "face": "(021)", "cells_in_the_ending": 1, "outer_planes_before_relaxing": "Si, Si at 0.3 Å, Hf₂ at 1.2 Å, Si at 2.0 Å", "on_the_relaxed_bare_face": "each element's outermost atom lies at a depth of 0.0 Å for Si and 1.1 Å for Hf", "note": "The lattice lengths are the unstrained crystal's, and the bare levels the strained film's.", "bare_work_function_eV": 4.82}, "fit": "4 cells of HfSi₂(021) on 3 of In₄Sn₃O₁₂(001), with [1-12] along [110], in 114.6 Å² and 324 atoms; the film is strained by +1.3% and −4.7% in the plane and +0.8% along its normal", "values": {"electron_barrier_eV": -0.4, "hole_barrier_eV": 3.18, "work_of_separation_J_per_m2": 2.12, "shortest_distance_across_A": 1.66, "interface_dipole_eV": -0.27}, "standard_errors": {"work_of_separation_J_per_m2": 0.09, "electron_barrier_eV": 0.4, "hole_barrier_eV": 0.4, "interface_dipole_eV": 0.41, "shortest_distance_across_A": 0.02}, "definitions": {"electron_barrier_eV": "The substrate's conduction edge less the Fermi level.", "hole_barrier_eV": "The Fermi level less the substrate's valence edge.", "work_of_separation_J_per_m2": "The energy to part the interface into two relaxed slabs, with the film still strained.", "shortest_distance_across_A": "The shortest distance between an atom of the substrate and one of the film.", "interface_dipole_eV": "How far joining raises the film's levels against the substrate's, from where a common vacuum level puts them.", "standard_errors": "Rough allowances for tied endings, a field in a slab, charge in r²SCAN's bands or a semimetal's gap on the k-mesh. They aren't statistical, and leave out the method's own error."}, "search": ["the learned potential PET-MAD, with D3's dispersion, relaxed 48 placings of 3 pairs of endings, and has a work of separation of 2.37 J/m² for this one", "In₄Sn₃O₁₂ ends, before relaxing and in one cell of its face, in InO₂, SnO at 0.7 Å, O at 1.5 Å, InO at 1.9 Å", "HfSi₂ ends, before relaxing and in one cell of its face, in Si, Si at 0.3 Å, Hf₂ at 1.2 Å, Si at 2.0 Å"], "other_endings": ["in the same DFT with In₄Sn₃O₁₂ ending in SnO₂, InO at 0.6 Å, O at 1.4 Å, InO at 1.9 Å, which ranks 0.05 J/m² behind: electron barrier −0.43 eV, hole barrier 3.21 eV, dipole −0.13 eV and work of separation 1.94 J/m², with a bare ionisation energy of 8.17 eV for In₄Sn₃O₁₂ and Si–O nearest across (its joined cell's furthest atom, of Si, moved 3.19 Å; less sure, for charge in r²SCAN's own bands, a negative barrier, a rearranged joined cell and the start of a reaction or of mixing)", "in the same DFT with In₄Sn₃O₁₂ ending in InO, O at 0.5 Å, SnO at 1.3 Å, InO₂ at 1.9 Å (the cut goes through a plane of InO₂, and leaves it partly filled, with InO), which ranks 0.38 J/m² behind: electron barrier −0.62 eV, hole barrier 3.40 eV, dipole −0.29 eV and work of separation 1.73 J/m², with a bare ionisation energy of 8.51 eV for In₄Sn₃O₁₂ and Si–O nearest across (its joined cell's furthest atom, of In, moved 1.87 Å; less sure, for charge in r²SCAN's own bands, a negative barrier, a rearranged joined cell and the start of a reaction or of mixing)", "another pair of endings ties with the first, in this ranking or in the potential's alone, so its values could have come first"], "bonding": "shortest distance across 1.66 Å (Si–O, the film's atom first); contacts within 1.17 times their covalent radii and 0.7 Å of both atoms' shortest: Si–O 5.2 per nm² at 1.66–1.70 Å, Hf–O 3.5 per nm² at 2.08–2.26 Å, Si–In 0.9 per nm² at 2.50 Å, Si–Sn 1.7 per nm² at 2.59–2.89 Å, Hf–In 0.9 per nm² at 2.92 Å, Hf–Sn 0.9 per nm² at 3.27 Å", "structure": {"cell_A": [[5.167, 6.184, 0.0], [-13.366, 6.184, 0.0], [0.0, 0.0, 50.4]], "symbols": "O O In Sn O O In O O Sn O O In O In O Sn O O O O Sn O In O In O O Sn O O In O O Sn In O O O O In Sn O O In O O Sn O O In O In O Sn O O O O Sn O In O In O O Sn O O In O O Sn In O O O O In Sn O O In O O Sn O O In O In O Sn O O O O Sn O In O In O O Sn O O In O O Sn In O O O O In Sn O O In O O Sn O O In O In O Sn O O O O Sn O In O In O O Sn O O In O O Sn In O O O O In Sn O O In O O Sn O O In O In O Sn O O O O Sn O In O In O O Sn O O In O O Sn In O O O O In Sn O O In O O Sn O O In O In O Sn O O O O Sn O In O In O O Sn O O In O O Sn In O O Si Si Hf Hf Si Si Si Si Hf Hf Si Si Si Si Hf Hf Si Si Si Si Hf Hf Si Si Si Si Hf Hf Si Si Si Si Hf Hf Si Si Si Si Hf Hf Si Si Si Si Hf Hf Si Si Si Si Hf Hf Si Si Si Si Hf Hf Si Si Si Si Hf Hf Si Si Si Si Hf Hf Si Si Si Si Hf Hf Si Si Si Si Hf Hf Si Si Si Si Hf Hf Si Si Si Si Hf Hf Si Si", "substrate_atoms": 228, "positions_from_the_learned_potential_A": [[-7.91, 5.15, 6.75], [-5.38, 6.7, 7.0], [-9.64, 6.0, 7.14], [-5.27, 8.49, 7.93], [-3.28, 8.29, 7.55], [-5.72, 10.42, 8.08], [-7.7, 11.65, 8.37], [-6.82, 7.69, 8.95], [-9.06, 6.16, 9.22], [-2.54, 8.14, 9.46], [-7.37, 3.92, 9.82], [-4.52, 8.65, 9.93], [-4.85, 10.8, 10.22], [-11.84, 5.73, 10.44], [-5.87, 7.65, 11.29], [-1.85, 7.93, 11.4], [-7.81, 10.61, 11.76], [-8.79, 5.1, 11.88], [-5.97, 9.77, 11.92], [-4.33, 7.72, 12.88], [-6.66, 6.21, 12.92], [-2.49, 6.87, 13.02], [-7.43, 3.45, 13.47], [-4.44, 9.8, 13.53], [-9.83, 5.56, 14.3], [-5.51, 6.76, 14.62], [-5.78, 8.9, 14.88], [-1.88, 7.4, 14.95], [-7.69, 9.38, 15.39], [-7.47, 11.39, 15.77], [-3.45, 9.75, 16.02], [-8.81, 5.77, 16.2], [-4.48, 7.01, 16.52], [-6.87, 9.11, 17.28], [-4.79, 8.86, 17.33], [-11.94, 5.59, 17.81], [-10.05, 4.69, 17.99], [-1.66, 6.21, 17.99], [-5.54, 7.51, 18.89], [-3.33, 9.03, 18.89], [-1.44, 8.13, 19.07], [-8.59, 4.86, 19.55], [-7.51, 10.79, 19.6], [-2.72, 6.71, 20.36], [-4.57, 7.95, 20.67], [-4.76, 10.16, 20.86], [-6.92, 8.52, 21.11], [-6.7, 10.53, 21.49], [-5.32, 6.32, 21.93], [-7.59, 4.83, 22.0], [-1.69, 6.97, 22.26], [-3.55, 8.16, 22.58], [-3.77, 10.1, 23.35], [-5.95, 10.27, 23.41], [-4.7, 6.85, 23.85], [-6.71, 7.51, 23.96], [-9.05, 6.0, 24.0], [-7.41, 3.94, 24.95], [-4.58, 8.61, 25.05], [-6.56, 9.3, 25.1], [-11.53, 5.92, 25.58], [-7.54, 6.06, 25.52], [-1.56, 7.95, 26.35], [-3.4, 9.18, 26.73], [-8.86, 5.14, 26.84], [-5.97, 9.89, 27.05], [-10.67, 5.67, 27.46], [-4.34, 7.55, 27.84], [-12.56, 6.05, 28.21], [-6.58, 8.32, 28.33], [-7.34, 3.42, 28.42], [-9.62, 5.76, 29.32], [-7.7, 4.98, 29.58], [-4.18, 7.13, 29.99], [-1.92, 7.24, 29.68], [-5.14, 9.13, 29.78], [-8.92, 11.33, 6.75], [-11.56, 6.7, 7.0], [2.72, 6.0, 7.14], [1.92, 2.3, 7.93], [-9.46, 8.29, 7.55], [1.47, 4.24, 8.08], [-0.52, 5.46, 8.37], [0.37, 1.51, 8.95], [3.3, 6.16, 9.22], [-8.71, 8.14, 9.46], [-8.38, 10.11, 9.82], [-10.7, 8.65, 9.93], [2.34, 4.61, 10.22], [0.51, 5.73, 10.44], [-12.05, 7.65, 11.29], [-8.03, 7.93, 11.4], [-0.62, 4.43, 11.76], [3.56, 5.1, 11.88], [1.22, 3.58, 11.92], [-10.5, 7.72, 12.88], [-12.84, 6.21, 12.92], [-8.67, 6.87, 13.02], [-8.44, 9.63, 13.47], [2.75, 3.62, 13.53], [2.53, 5.56, 14.3], [-11.69, 6.76, 14.62], [1.41, 2.71, 14.88], [-8.06, 7.4, 14.95], [-0.5, 3.19, 15.39], [-0.28, 5.2, 15.77], [-9.63, 9.75, 16.02], [3.54, 5.77, 16.2], [-10.65, 7.01, 16.52], [0.32, 2.93, 17.28], [-10.96, 8.86, 17.33], [0.42, 5.59, 17.81], [2.31, 4.69, 17.99], [-7.84, 6.21, 17.99], [-11.72, 7.51, 18.89], [-9.51, 9.03, 18.89], [-7.62, 8.13, 19.07], [3.76, 4.86, 19.55], [-0.33, 4.61, 19.6], [-8.9, 6.71, 20.36], [-10.74, 7.95, 20.67], [2.43, 3.97, 20.86], [0.27, 2.34, 21.11], [0.49, 4.35, 21.49], [-11.49, 6.32, 21.93], [-8.61, 11.01, 22.0], [-7.87, 6.97, 22.26], [-9.73, 8.16, 22.58], [-9.95, 10.1, 23.35], [1.24, 4.09, 23.41], [-10.88, 6.85, 23.85], [0.48, 1.33, 23.96], [3.3, 6.0, 24.0], [-8.43, 10.17, 25.06], [-10.75, 8.65, 25.02], [0.61, 3.1, 25.09], [0.86, 5.93, 25.61], [4.85, 6.07, 25.58], [-7.66, 7.98, 26.41], [-9.52, 9.13, 26.68], [3.57, 5.16, 27.26], [1.18, 3.68, 27.04], [1.56, 5.63, 27.51], [-10.66, 7.73, 27.81], [-0.3, 6.01, 28.19], [0.5, 2.05, 28.32], [-8.55, 9.24, 28.71], [2.29, 5.39, 29.55], [-8.88, 11.31, 29.21], [-9.88, 7.87, 29.79], [-7.08, 7.61, 31.03], [1.44, 2.75, 30.09], [-1.73, 5.15, 6.75], [0.8, 6.7, 7.0], [-3.46, 6.0, 7.14], [-4.26, 2.3, 7.93], [-2.27, 2.1, 7.55], [-4.71, 4.24, 8.08], [-6.69, 5.46, 8.37], [-0.64, 7.69, 8.95], [-2.88, 6.16, 9.22], [-1.52, 1.96, 9.46], [-1.19, 3.92, 9.82], [-3.51, 2.46, 9.93], [-3.84, 4.61, 10.22], [-5.67, 5.73, 10.44], [0.3, 7.65, 11.29], [-0.84, 1.75, 11.4], [-6.8, 4.43, 11.76], [-2.62, 5.1, 11.88], [-4.96, 3.58, 11.92], [-3.31, 1.54, 12.88], [-0.49, 6.21, 12.92], [-1.48, 0.69, 13.02], [-1.25, 3.45, 13.47], [-3.43, 3.62, 13.53], [-3.65, 5.56, 14.3], [0.67, 6.76, 14.62], [-4.77, 2.71, 14.88], [-0.87, 1.21, 14.95], [-6.68, 3.19, 15.39], [-6.45, 5.2, 15.77], [-2.44, 3.56, 16.02], [-2.63, 5.77, 16.2], [1.7, 7.01, 16.52], [-5.86, 2.93, 17.28], [-3.77, 2.67, 17.33], [-5.76, 5.59, 17.81], [-3.87, 4.69, 17.99], [4.52, 6.21, 17.99], [0.64, 7.51, 18.89], [-2.32, 2.85, 18.89], [-0.43, 1.95, 19.07], [-2.41, 4.86, 19.55], [-6.5, 4.61, 19.6], [3.46, 6.71, 20.36], [-3.55, 1.77, 20.67], [-3.75, 3.97, 20.86], [-0.74, 8.52, 21.11], [-5.68, 4.35, 21.49], [0.86, 6.32, 21.93], [-1.42, 4.83, 22.0], [-0.68, 0.78, 22.26], [-2.54, 1.98, 22.58], [-2.76, 3.92, 23.35], [-4.93, 4.09, 23.41], [1.47, 6.85, 23.85], [-0.53, 7.51, 23.96], [-2.87, 6.0, 24.0], [-1.23, 3.95, 24.99], [-3.56, 2.43, 25.0], [-5.6, 3.09, 25.04], [-5.39, 5.86, 25.56], [-1.34, 6.04, 25.55], [-0.56, 1.78, 26.43], [-2.43, 2.98, 26.67], [-2.6, 5.14, 27.04], [-4.89, 3.61, 26.96], [-4.62, 5.57, 27.39], [1.71, 7.68, 27.96], [-6.46, 6.19, 28.45], [-0.56, 8.22, 28.2], [-1.4, 3.19, 28.62], [-3.88, 5.12, 29.26], [-1.77, 5.11, 29.25], [-2.68, 2.04, 29.92], [-0.78, 0.98, 30.18], [-5.87, 2.83, 31.09], [-0.14, 1.98, 43.65], [1.48, 5.15, 43.2], [-12.56, 5.9, 42.56], [-11.09, 8.85, 42.34], [3.48, 5.02, 41.68], [-0.23, 1.79, 41.3], [0.76, 3.73, 40.41], [-7.86, 11.2, 39.99], [-11.84, 7.34, 39.33], [3.03, 4.16, 39.03], [4.22, 6.5, 38.37], [0.47, 3.19, 38.03], [1.45, 5.11, 37.1], [-12.32, 6.45, 36.74], [-11.15, 8.78, 36.05], [3.7, 5.61, 35.82], [-0.27, 1.73, 35.03], [1.16, 4.64, 34.7], [-7.85, 11.29, 33.89], [-11.67, 7.97, 33.38], [3.09, 4.14, 32.96], [-0.74, 0.87, 32.26], [0.86, 3.22, 31.58], [1.82, 5.74, 31.16], [-10.16, 6.62, 43.65], [-8.54, 9.79, 43.2], [-9.22, 4.36, 42.56], [-7.75, 7.31, 42.34], [-6.54, 9.66, 41.68], [-10.25, 6.43, 41.3], [-9.26, 8.37, 40.41], [-4.52, 9.65, 39.99], [-8.5, 5.8, 39.33], [-7.0, 8.8, 39.03], [-5.8, 11.14, 38.37], [-9.56, 7.83, 38.03], [-8.58, 9.74, 37.1], [-8.97, 4.9, 36.75], [-7.77, 7.22, 36.09], [-6.26, 10.23, 35.81], [-10.24, 6.38, 35.15], [-8.8, 9.29, 34.81], [-4.5, 9.6, 33.78], [-8.21, 6.3, 33.54], [-7.04, 8.72, 32.85], [-10.73, 5.49, 32.64], [-9.56, 7.85, 32.25], [-7.91, 10.85, 31.55], [-6.82, 5.07, 43.65], [-5.2, 8.24, 43.2], [-5.88, 2.81, 42.56], [-4.41, 5.76, 42.34], [-3.2, 8.11, 41.68], [-6.91, 4.88, 41.3], [-5.92, 6.83, 40.41], [-1.18, 8.11, 39.99], [-5.16, 4.25, 39.33], [-3.66, 7.26, 39.03], [-2.46, 9.6, 38.37], [-6.21, 6.28, 38.03], [-5.23, 8.2, 37.1], [-5.63, 3.34, 36.75], [-4.44, 5.67, 36.07], [-2.95, 8.68, 35.82], [-6.89, 4.8, 35.1], [-5.49, 7.71, 34.76], [-1.21, 8.06, 33.86], [-4.87, 4.78, 33.51], [-3.75, 7.16, 32.87], [-7.3, 3.93, 32.46], [-6.22, 6.38, 31.83], [-4.64, 9.66, 31.26], [-3.48, 3.52, 43.65], [-1.86, 6.7, 43.2], [-2.54, 1.27, 42.56], [-1.07, 4.21, 42.34], [0.14, 6.57, 41.68], [-3.57, 3.34, 41.3], [-2.58, 5.28, 40.41], [2.16, 6.56, 39.99], [-1.82, 2.71, 39.33], [-0.31, 5.71, 39.03], [0.88, 8.05, 38.37], [-2.87, 4.74, 38.03], [-1.89, 6.65, 37.1], [-2.31, 1.82, 36.74], [-1.11, 4.12, 36.04], [0.41, 7.13, 35.78], [-3.58, 3.27, 35.03], [-2.16, 6.11, 34.72], [2.13, 6.54, 33.72], [-1.63, 3.21, 33.41], [-0.41, 5.55, 32.72], [-4.2, 2.35, 32.43], [-2.84, 4.67, 31.87], [-1.54, 7.56, 31.3]], "relaxed_positions_A": [[-7.91, 5.15, 6.75], [-5.38, 6.7, 7.0], [-9.64, 6.0, 7.14], [-5.27, 8.49, 7.93], [-3.28, 8.29, 7.55], [-5.72, 10.42, 8.08], [-7.7, 11.65, 8.37], [-6.82, 7.69, 8.95], [-9.06, 6.16, 9.22], [-2.54, 8.14, 9.46], [-7.37, 3.92, 9.82], [-4.52, 8.65, 9.93], [-4.85, 10.8, 10.22], [-11.84, 5.73, 10.44], [-5.87, 7.65, 11.29], [-1.85, 7.93, 11.4], [-7.81, 10.61, 11.76], [-8.79, 5.1, 11.88], [-5.97, 9.77, 11.92], [-4.33, 7.72, 12.88], [-6.66, 6.21, 12.92], [-2.49, 6.87, 13.02], [-7.43, 3.45, 13.47], [-4.44, 9.8, 13.53], [-9.83, 5.56, 14.3], [-5.51, 6.76, 14.62], [-5.78, 8.9, 14.88], [-1.88, 7.4, 14.95], [-7.69, 9.38, 15.39], [-7.47, 11.39, 15.77], [-3.45, 9.75, 16.02], [-8.81, 5.77, 16.2], [-4.48, 7.01, 16.52], [-6.87, 9.11, 17.28], [-4.79, 8.86, 17.33], [-11.94, 5.59, 17.81], [-10.05, 4.69, 17.99], [-1.66, 6.21, 17.99], [-5.54, 7.51, 18.89], [-3.33, 9.03, 18.89], [-1.44, 8.13, 19.07], [-8.59, 4.86, 19.55], [-7.51, 10.79, 19.6], [-2.72, 6.71, 20.36], [-4.57, 7.95, 20.67], [-4.76, 10.16, 20.86], [-6.92, 8.52, 21.11], [-6.7, 10.53, 21.49], [-5.32, 6.32, 21.93], [-7.59, 4.83, 22.0], [-1.69, 6.97, 22.26], [-3.55, 8.16, 22.58], [-3.77, 10.1, 23.35], [-5.95, 10.27, 23.41], [-4.7, 6.85, 23.85], [-6.71, 7.51, 23.96], [-9.05, 6.0, 24.0], [-7.41, 3.94, 24.92], [-4.59, 8.62, 25.03], [-6.56, 9.29, 25.13], [-11.52, 5.88, 25.56], [-7.53, 6.05, 25.54], [-1.6, 7.95, 26.32], [-3.43, 9.17, 26.74], [-8.88, 5.13, 26.81], [-5.97, 9.86, 27.08], [-10.68, 5.65, 27.47], [-4.35, 7.53, 27.83], [-12.62, 6.03, 28.12], [-6.55, 8.27, 28.42], [-7.43, 3.36, 28.46], [-9.62, 5.76, 29.3], [-7.73, 4.95, 29.61], [-4.05, 7.12, 29.97], [-1.8, 7.25, 29.71], [-5.06, 9.13, 29.79], [-8.92, 11.33, 6.75], [-11.56, 6.7, 7.0], [2.72, 6.0, 7.14], [1.92, 2.3, 7.93], [-9.46, 8.29, 7.55], [1.47, 4.24, 8.08], [-0.52, 5.46, 8.37], [0.37, 1.51, 8.95], [3.3, 6.16, 9.22], [-8.71, 8.14, 9.46], [-8.38, 10.11, 9.82], [-10.7, 8.65, 9.93], [2.34, 4.61, 10.22], [0.51, 5.73, 10.44], [-12.05, 7.65, 11.29], [-8.03, 7.93, 11.4], [-0.62, 4.43, 11.76], [3.56, 5.1, 11.88], [1.22, 3.58, 11.92], [-10.5, 7.72, 12.88], [-12.84, 6.21, 12.92], [-8.67, 6.87, 13.02], [-8.44, 9.63, 13.47], [2.75, 3.62, 13.53], [2.53, 5.56, 14.3], [-11.69, 6.76, 14.62], [1.41, 2.71, 14.88], [-8.06, 7.4, 14.95], [-0.5, 3.19, 15.39], [-0.28, 5.2, 15.77], [-9.63, 9.75, 16.02], [3.54, 5.77, 16.2], [-10.65, 7.01, 16.52], [0.32, 2.93, 17.28], [-10.96, 8.86, 17.33], [0.42, 5.59, 17.81], [2.31, 4.69, 17.99], [-7.84, 6.21, 17.99], [-11.72, 7.51, 18.89], [-9.51, 9.03, 18.89], [-7.62, 8.13, 19.07], [3.76, 4.86, 19.55], [-0.33, 4.61, 19.6], [-8.9, 6.71, 20.36], [-10.74, 7.95, 20.67], [2.43, 3.97, 20.86], [0.27, 2.34, 21.11], [0.49, 4.35, 21.49], [-11.49, 6.32, 21.93], [-8.61, 11.01, 22.0], [-7.87, 6.97, 22.26], [-9.73, 8.16, 22.58], [-9.95, 10.1, 23.35], [1.24, 4.09, 23.41], [-10.88, 6.85, 23.85], [0.48, 1.33, 23.96], [3.3, 6.0, 24.0], [-8.43, 10.15, 25.05], [-10.74, 8.64, 25.02], [0.61, 3.09, 25.11], [0.87, 5.9, 25.58], [4.84, 6.05, 25.62], [-7.64, 7.96, 26.43], [-9.51, 9.09, 26.69], [3.52, 5.13, 27.23], [1.16, 3.67, 27.04], [1.51, 5.62, 27.5], [-10.68, 7.71, 27.8], [-0.42, 5.93, 28.03], [0.46, 2.03, 28.34], [-8.53, 9.2, 28.69], [2.18, 5.43, 29.52], [-8.91, 11.29, 29.2], [-9.87, 7.86, 29.79], [-7.01, 7.61, 30.93], [1.46, 2.7, 30.07], [-1.73, 5.15, 6.75], [0.8, 6.7, 7.0], [-3.46, 6.0, 7.14], [-4.26, 2.3, 7.93], [-2.27, 2.1, 7.55], [-4.71, 4.24, 8.08], [-6.69, 5.46, 8.37], [-0.64, 7.69, 8.95], [-2.88, 6.16, 9.22], [-1.52, 1.96, 9.46], [-1.19, 3.92, 9.82], [-3.51, 2.46, 9.93], [-3.84, 4.61, 10.22], [-5.67, 5.73, 10.44], [0.3, 7.65, 11.29], [-0.84, 1.75, 11.4], [-6.8, 4.43, 11.76], [-2.62, 5.1, 11.88], [-4.96, 3.58, 11.92], [-3.31, 1.54, 12.88], [-0.49, 6.21, 12.92], [-1.48, 0.69, 13.02], [-1.25, 3.45, 13.47], [-3.43, 3.62, 13.53], [-3.65, 5.56, 14.3], [0.67, 6.76, 14.62], [-4.77, 2.71, 14.88], [-0.87, 1.21, 14.95], [-6.68, 3.19, 15.39], [-6.45, 5.2, 15.77], [-2.44, 3.56, 16.02], [-2.63, 5.77, 16.2], [1.7, 7.01, 16.52], [-5.86, 2.93, 17.28], [-3.77, 2.67, 17.33], [-5.76, 5.59, 17.81], [-3.87, 4.69, 17.99], [4.52, 6.21, 17.99], [0.64, 7.51, 18.89], [-2.32, 2.85, 18.89], [-0.43, 1.95, 19.07], [-2.41, 4.86, 19.55], [-6.5, 4.61, 19.6], [3.46, 6.71, 20.36], [-3.55, 1.77, 20.67], [-3.75, 3.97, 20.86], [-0.74, 8.52, 21.11], [-5.68, 4.35, 21.49], [0.86, 6.32, 21.93], [-1.42, 4.83, 22.0], [-0.68, 0.78, 22.26], [-2.54, 1.98, 22.58], [-2.76, 3.92, 23.35], [-4.93, 4.09, 23.41], [1.47, 6.85, 23.85], [-0.53, 7.51, 23.96], [-2.87, 6.0, 24.0], [-1.19, 3.93, 24.92], [-3.58, 2.43, 25.0], [-5.6, 3.09, 25.07], [-5.4, 5.86, 25.55], [-1.34, 6.01, 25.57], [-0.59, 1.77, 26.43], [-2.43, 2.98, 26.68], [-2.77, 5.05, 26.69], [-5.01, 3.61, 27.0], [-4.58, 5.55, 27.4], [1.64, 7.68, 27.95], [-6.41, 6.1, 28.48], [-0.62, 8.19, 28.18], [-1.43, 3.22, 28.64], [-3.58, 5.15, 29.2], [-1.48, 5.07, 29.57], [-2.72, 2.05, 29.93], [-0.81, 1.02, 30.16], [-5.89, 2.88, 31.11], [-0.15, 2.0, 43.68], [1.47, 5.18, 43.23], [-12.57, 5.93, 42.58], [-11.1, 8.88, 42.37], [3.47, 5.05, 41.71], [-0.24, 1.82, 41.33], [0.75, 3.76, 40.43], [-7.87, 11.23, 40.01], [-11.85, 7.37, 39.35], [3.02, 4.19, 39.06], [4.22, 6.53, 38.39], [0.46, 3.22, 38.06], [1.44, 5.13, 37.12], [-12.32, 6.47, 36.75], [-11.14, 8.81, 36.05], [3.71, 5.64, 35.8], [-0.27, 1.76, 35.07], [1.16, 4.67, 34.71], [-7.84, 11.31, 33.91], [-11.66, 7.96, 33.38], [3.09, 4.14, 32.94], [-0.73, 0.91, 32.23], [0.91, 3.2, 31.57], [1.75, 5.68, 31.14], [-10.17, 6.64, 43.68], [-8.55, 9.81, 43.23], [-9.23, 4.38, 42.58], [-7.76, 7.33, 42.37], [-6.55, 9.69, 41.71], [-10.26, 6.45, 41.33], [-9.27, 8.4, 40.43], [-4.53, 9.68, 40.01], [-8.51, 5.82, 39.35], [-7.01, 8.83, 39.06], [-5.81, 11.17, 38.39], [-9.56, 7.85, 38.06], [-8.58, 9.77, 37.12], [-8.97, 4.92, 36.76], [-7.78, 7.25, 36.11], [-6.28, 10.25, 35.84], [-10.26, 6.39, 35.15], [-8.79, 9.3, 34.81], [-4.5, 9.66, 33.83], [-8.19, 6.35, 33.51], [-7.03, 8.75, 32.83], [-10.74, 5.5, 32.62], [-9.57, 7.88, 32.27], [-7.94, 10.88, 31.56], [-6.83, 5.09, 43.68], [-5.21, 8.27, 43.23], [-5.89, 2.84, 42.58], [-4.42, 5.79, 42.37], [-3.21, 8.14, 41.71], [-6.92, 4.91, 41.33], [-5.93, 6.85, 40.43], [-1.19, 8.13, 40.01], [-5.17, 4.28, 39.35], [-3.67, 7.28, 39.06], [-2.47, 9.62, 38.39], [-6.22, 6.31, 38.06], [-5.24, 8.22, 37.12], [-5.64, 3.36, 36.75], [-4.46, 5.7, 36.08], [-2.97, 8.69, 35.83], [-6.93, 4.84, 35.11], [-5.5, 7.74, 34.77], [-1.24, 8.06, 33.85], [-4.94, 4.82, 33.5], [-3.74, 7.19, 32.87], [-7.35, 3.96, 32.46], [-6.25, 6.39, 31.83], [-4.67, 9.52, 31.35], [-3.49, 3.55, 43.68], [-1.87, 6.72, 43.23], [-2.55, 1.29, 42.58], [-1.08, 4.24, 42.37], [0.13, 6.59, 41.71], [-3.58, 3.36, 41.33], [-2.59, 5.31, 40.43], [2.15, 6.59, 40.01], [-1.83, 2.73, 39.35], [-0.32, 5.73, 39.06], [0.87, 8.08, 38.39], [-2.88, 4.76, 38.06], [-1.9, 6.68, 37.12], [-2.31, 1.83, 36.75], [-1.11, 4.14, 36.06], [0.38, 7.15, 35.8], [-3.6, 3.29, 35.08], [-2.17, 6.13, 34.74], [2.12, 6.56, 33.69], [-1.67, 3.2, 33.45], [-0.45, 5.5, 32.64], [-4.23, 2.38, 32.47], [-3.0, 4.66, 31.99], [-1.54, 7.61, 31.32]], "largest_force_eV_per_A": 0.043}, "notes_on_the_results": {"warnings": ["The Fermi level has reached r²SCAN's own conduction band, whose carriers hold it back, so the barriers are less sure. The edges are read just behind the relaxed atoms.", "A negative barrier's size isn't reliable, since the edges were corrected after the charge had settled, and the k-mesh misses the band's extremum. It means that there is little or no barrier, and that the other is about the gap.", "The joined cell has rearranged, moving an atom of O in In₄Sn₃O₁₂ by 1.6 Å, and another search could end elsewhere.", "The crystals have begun to react or mix, and the values include that. These atoms have lost at least half of their shortest bonds to their own crystal, and are bonded to the other: 1 O of In₄Sn₃O₁₂ (from Sn to Si) and 1 O of In₄Sn₃O₁₂ (from In to Si)."]}, "run_times": ["structure search with the learned potential PET-MAD and D3 (324 atoms): 2,841 s on 16 vCPUs (AMD EPYC).", "r²SCAN+rVV10 potentials and edges of a bulk crystal in our DFT code (38 atoms): 14 s on 16 vCPUs (AMD EPYC).", "HSE06 band edges of a bulk crystal in our DFT code (38 atoms): 17 s on 60 vCPUs (AMD EPYC).", "r²SCAN+rVV10 relaxation of a slab in our DFT code, 7 runs (96 to 324 atoms): 113 to 3,352 s each on 16 vCPUs (AMD EPYC, Intel Xeon).", "r²SCAN+rVV10 single point of a slab in our DFT code, 3 runs (324 atoms): 367 to 587 s each on 60 vCPUs (Intel Xeon).", "r²SCAN+rVV10 single point of a slab in our DFT code, 4 runs (96 to 228 atoms): 45 to 464 s each on 16 vCPUs (AMD EPYC, Intel Xeon)."]}